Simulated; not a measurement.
{"formula": "YMo6Te8", "space_group": "R-3", "property": "plasma frequency and Fermi velocity", "method": {"name": "r²SCAN+rVV10", "program": "The DFT code and BoltzTraP2 26.3.1", "known_error": "In our tests on 28 metals, its plasma frequencies missed the measured ones by 13% in the median and were mostly too high, most of all in the magnets Fe and FeSn, at 1.7 and 2.6 times the measured."}, "notes": ["BoltzTraP2 interpolated the bands from 112 irreducible k-points. The sums over the Fermi surface are at 300 K, without spin–orbit coupling. The plasma frequency is Drude's, unscreened. All electrons are taken to have one mean free path λ, which isn't calculated. Correlations that make electrons heavier are left out."], "structure": {"cell": {"a": 10.045, "c": 12.57}, "sites": [["Y", "3a", 0, 0, 0], ["Mo", "18f", 0.0135, 0.161, 0.4111], ["Te", "6c", 0, 0, 0.2363], ["Te", "18f", 0.0075, 0.6368, 0.749]], "relaxed_in": "r²SCAN+rVV10", "starting_structure": "a guess, made by putting other elements into another crystal's structure, and relaxing or resizing it with learned potentials"}, "values": {"plasma_frequency_eV": 1.28, "rms_fermi_velocity_1e5_m_per_s": 1.57, "resistivity_times_mean_free_path_1e-16_ohm_m2": 52.6, "lowest_plasma_frequency_eV": 1.14, "highest_plasma_frequency_eV": 1.53, "resistivity_times_mean_free_path_along_best_axis_1e-16_ohm_m2": 36.2, "resistivity_times_mean_free_path_along_worst_axis_1e-16_ohm_m2": 68.0}, "ground_state": {"method": "r²SCAN+rVV10", "program": "dft", "energy_above_hull_meV_per_atom": 45, "magnetic_order": "none"}, "notes_on_the_results": {"notes": ["The plasma frequency is 1.14 eV in the ab plane and 1.53 along c, with a root mean square of 1.28. On their own k-mesh, these sums have 0.62 states per eV and atom at the Fermi level.", "The resistivity times λ is 68.0 × 10⁻¹⁶ Ω m² in the ab plane and 36.2 along c, with a harmonic mean of 52.6.", "The remaining notes are on the crystal's structure and ground state.", "The ground state's Fermi level lies about 0.2 eV below a gap of about 0.5 eV, with 1 hole between them for every 15 atoms."]}, "run_times": {"this_property": ["r²SCAN+rVV10 single point with band energies, 3 runs (15 atoms, 128 k-points): from 18 s (bands at 112 k-points) to 25 s (bands at 320 k-points) on 16 vCPUs, summing to 62 s.", "BoltzTraP2, band interpolation and Boltzmann transport, 2 runs (15 atoms): 2 s (2 bands, 46 irreducible k-points) and 2 s (3 bands, 112 irreducible k-points) on 4 vCPUs (AMD EPYC).", "Together these used 17 vCPU-minutes."]}}